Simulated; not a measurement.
{"formula": "KBa4(BO3)3", "space_group": "Ama2", "property": "Bader charges", "method": {"name": "r²SCAN, with Bader's analysis of the density", "program": "our DFT code", "known_error": "In our tests on over 100 crystals, our DFT code's and VASP's mean charges of an element differed by 0.01 e in the median, and by about 0.3 e at most, in perchlorates, where our DFT code's match a calculation with all the electrons."}, "notes": ["A Bader charge is not an oxidation state: in a salt it's usually smaller, and in an alloy it also counts how the atoms share the space.", "Our own script averages the atoms' charges, and gives any maximum of the density on a bond between two like atoms of a non-metal or metalloid to those atoms.", "The remaining notes are on the crystal's structure and ground state.", "The gap in r²SCAN is typically 20 to 30% too narrow, by our tests."], "structure": {"cell": {"a": 11.514, "b": 12.566, "c": 7.387}, "sites": [["K", "4b", 0.25, 0.075, -0.0062], ["Ba", "4a", 0, 0, 0.4097], ["Ba", "4b", 0.25, 0.3626, 0.1906], ["Ba", "8c", 0.0324, 0.2839, 0.5602], ["B", "4a", 0, 0, 0.8409], ["B", "4b", 0.25, 0.1275, 0.3762], ["B", "4b", 0.25, 0.3321, 0.7796], ["O", "4a", 0, 0, 0.0278], ["O", "4b", 0.25, 0.0513, 0.5079], ["O", "4b", 0.25, 0.3584, 0.5983], ["O", "8c", 0.0243, 0.4069, 0.2467], ["O", "8c", 0.1464, 0.1669, 0.3011], ["O", "8c", 0.1461, 0.3162, 0.873]], "relaxed_in": "r²SCAN", "starting_structure": "a guess, made by putting other elements into another crystal's structure, and relaxing or resizing it with learned potentials"}, "values": {"mean_charges_e": {"K": 0.86, "Ba": 1.6, "B": 2.38, "O": -1.6}, "mean_basin_volumes_Å3": {"K": 20.5, "Ba": 23.0, "B": 1.8, "O": 16.6}}, "ground_state": {"method": "r²SCAN", "program": "our DFT code", "energy_above_hull_meV_per_atom": 0, "magnetic_order": "none"}, "run_times": {"this_property": ["Our DFT code, r²SCAN single point with Bader charges (34 atoms, 96 k-points): 40 s on 16 vCPUs (Intel Xeon)."]}}